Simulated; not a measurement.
{"formula": "V12Pt3Ga", "space_group": "Pmmm", "property": "orbital make-up of the electronic states", "method": {"name": "r²SCAN, with Löwdin's projections of the states", "program": "our DFT code", "known_error": "In our tests on 61 crystals, our DFT code and VASP agreed within 0.05 eV on a centre and 1 point on a share nine times in ten, but another choice of orbitals often changes a share by 10 to 60% of itself, and typically moves a centre by 0.1 eV, or by 0.3 for an early metal's d and 0.7 for a metal's p."}, "notes": ["Our DFT code projects the states on free atoms' orbitals, made orthogonal by Löwdin's method, and our own script averages over energy, so counts and shares are approximate.", "A shell's centre is the mean energy of the middle 80% of its filled states, over all its element's atoms, and its marks are the means around their 10% and 90% points. Its count includes its share of the bonds, so a formally empty shell has one too.", "Energies are from the Fermi level, and states are counted down to −12 eV, or −17 for V 3d, Ga 4s and Ga 4p. A shell may have gaps between its marks, so its centre is a mean and needn't be a level. Weight in a distant band can pull a mark far out, and the centre too.", "Densities of states are of both spins, and are converged to about 5%, except beside narrow peaks and in dips. Those at the Fermi level are averaged over about 0.1 eV, so beside a steep edge they take in its tail.", "The rest of the states lies in shells that aren't named, such as most elements' outer s, or in no orbital, as between the atoms. Most metals' empty p shells aren't projected on, so their neighbours' counts and shares take in part of that weight.", "These states are calculated without spin–orbit coupling, which would split Pt 5d."], "caution": "The crystal's structure or ground state is in some doubt; see the notes after the results.", "values": {"filled_shells": {"V 3d": {"electrons_per_atom": 4.0, "centre_eV": -1.76, "lower_mark_eV": -4.7, "upper_mark_eV": -0.4}, "Pt 5d": {"electrons_per_atom": 8.7, "centre_eV": -4.9, "lower_mark_eV": -5.5, "upper_mark_eV": -3.0}, "Ga 4s": {"electrons_per_atom": 1.2, "centre_eV": -7.44, "lower_mark_eV": -8.6, "upper_mark_eV": -4.2}, "Ga 4p": {"electrons_per_atom": 2.8, "centre_eV": -3.07, "lower_mark_eV": -5.3, "upper_mark_eV": -1.4}}, "states_at_the_fermi_level_per_eV_per_atom": 0.94, "mean_states_per_eV_per_atom_in_ranges_from_the_fermi_level": {"−1.5 to 0 eV": 1.09, "−0.3 to 0 eV": 0.83, "0 to 0.3 eV": 1.1, "0 to 1.5 eV": 1.01}, "shares_at_the_fermi_level_percent": {"V 3d": 84, "Pt 5d": 6, "Ga 4p": 1, "the rest": 9}, "states_at_the_fermi_level_per_eV_per_atom_of_its_element": {"V 3d": 1.06, "Pt 5d": 0.31, "Ga 4s": 0.016, "Ga 4p": 0.14}}, "structure": {"cell": {"a": 4.78, "b": 4.788, "c": 9.581}, "sites": [["V", "2i", 0.2506, 0, 0], ["V", "2j", 0.25, 0, 0.5], ["V", "2r", 0, 0.5, 0.122], ["V", "2r", 0, 0.5, 0.371], ["V", "4v", 0.5, 0.2493, 0.2519], ["Pt", "1f", 0.5, 0.5, 0], ["Pt", "2q", 0, 0, 0.2484], ["Ga", "1h", 0.5, 0.5, 0.5]], "relaxed_in": "r²SCAN", "starting_structure": "a guess, made by putting other elements into another crystal's structure, and relaxing or resizing it with learned potentials"}, "ground_state": {"method": "r²SCAN", "program": "our DFT code", "energy_above_hull_meV_per_atom": 0, "magnetic_order": "antiferromagnetic"}, "notes_on_the_results": {"notes": ["Within 1.5 eV of the Fermi level the density of states, per eV and atom and averaged over about 0.1 eV, is highest (1.83) at the lower end of that range. Within 1.5 eV of the Fermi level it is lowest (0.58) at +1.05 eV.", "The remaining notes are on the crystal's structure and ground state.", "DFT often gives a metal weak moments that the real one lacks, so this one's may not be real.", "In its magnetic order, a distortion shifts atoms by up to 0.01 Å, which is averaged out in the structure that is given."]}, "run_times": {"this_property": ["Our DFT code, r²SCAN single point with density of states (16 atoms, 256 k-points, 1,372-point k-mesh for the density of states, spin-polarised): 15 min on 16 vCPUs (AMD EPYC)."]}}